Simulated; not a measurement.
{"formula": "RaSbO2Br", "space_group": "Cmcm", "property": "Bader charges", "method": {"name": "r²SCAN, with Bader's analysis of the density", "program": "our DFT code", "known_error": "In our tests on over 100 crystals, our DFT code's and VASP's mean charges of an element differed by 0.01 e in the median, and by about 0.3 e at most, in perchlorates, where our DFT code's match a calculation with all the electrons."}, "notes": ["A Bader charge is not an oxidation state: in a salt it's usually smaller, and in an alloy it also counts how the atoms share the space.", "Our own script averages the atoms' charges, and gives any maximum of the density on a bond between two like atoms of a non-metal or metalloid to those atoms.", "The values leave out spin–orbit coupling.", "The remaining notes are on the crystal's structure and ground state.", "Nearly all the compounds of Ra from which the hull is built are copies of like elements' compounds, so a missing competing phase is likelier than usual.", "The gap in r²SCAN is typically 20 to 30% too narrow, by our tests."], "values": {"mean_charges_e": {"Ra": 1.64, "Sb": 1.85, "O": -1.34, "Br": -0.81}, "mean_basin_volumes_Å3": {"Ra": 29.2, "Sb": 21.8, "O": 15.4, "Br": 37.8}}, "structure": {"cell": {"a": 6.065, "b": 14.055, "c": 5.615}, "sites": [["Ra", "4c", 0, 0.1209, 0.25], ["Sb", "4c", 0, 0.4372, 0.25], ["O", "8e", 0.2895, 0, 0], ["Br", "4c", 0, 0.7474, 0.25]], "relaxed_in": "r²SCAN", "starting_structure": "a guess, made by putting other elements into another crystal's structure, with its cell estimated from like compounds, by learned potentials and a fit to DFT's volumes"}, "ground_state": {"method": "r²SCAN", "program": "our DFT code", "energy_above_hull_meV_per_atom": 0, "magnetic_order": "none"}, "run_times": {"this_property": ["Our DFT code, r²SCAN single point with Bader charges (10 atoms, 160 k-points): 35 s on 4 vCPUs (Intel Xeon)."]}}